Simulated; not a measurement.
{"subject": "Segregation of Ga to the Σ3 (110) twist boundary of Mo (bcc)", "series": ["Guests at the Σ3 (110) twist boundary of Mo (bcc), in which the guest changes", "Ga at the grain boundaries of Mo (bcc), in which the boundary changes", "Ga at the Σ3 (110) twist boundary of bcc metals, in which the host changes"], "method": "Plane-wave PAW r²SCAN, at a cutoff of 450 eV, with no spin–orbit coupling, zero-point energy or entropy. The periodic cell has 156 sites and one guest for every 0.84 nm² of the boundary, 9.5 Å from its images. Its size is fixed, and its second boundary, whose atoms are held, is 15.6 Å away. The learned potential PET-MAD proposed forms at the boundary from 27 starts. r²SCAN relaxed 7 of those forms, mostly the likeliest to be lowest. The perfect crystal, in a cell of 128 sites, was searched likewise. The starts had the guest both on sites and in holes, and an atom that it replaces goes to the perfect crystal. The boundary has more symmetry than the whole cell, so some of the forms that were relaxed may be near copies. Only the lowest of any that match is listed. A guest beside a vacancy wasn't tried, and a large one may lie lower there. Relaxations ran to 0.015 eV/Å, looser than the program's default, on 4 k-points with a Gaussian smearing of 0.25 eV. Each energy is a single point on 23 k-points, at a smearing of 0.15 eV, with a search for lower electronic states, extrapolated to no smearing. In those the program solves a few k-points and interpolates to the rest, which isn't its default, and the search's trials take a coarser mesh. The other cells' meshes are about as dense. The other methods are such single points on r²SCAN's lowest structures, scaled to their own volume of Mo: PBEsol (300 eV, lengths × 0.9932) and RPBE (300 eV, lengths × 1.008). Neighbours are an element's atoms up to 1.25 times as far as its nearest. A segregation energy is a form's energy less that of the guest's lowest form in the perfect crystal, so a negative one means that the boundary binds it. Whether the guest would dissolve or precipitate isn't tested.", "known_errors": "In our tests on 14 cases in metals, twice the area moved the lowest segregation energy by 0.04 eV on average (6% of the mean size, and at most 0.20 eV), and the change in the work of separation by 0.05 eV on average (5% of the mean size, and at most 0.39 eV). Harder searches on other potentials found a form over 0.05 eV lower, in the bulk or at the boundary, in none of 40 random cases, and on the faces in 1 of 40.", "lab_check": "This sort missed its lab check, of segregation energies in metals. Differences between guests' enthalpies in one metal were off by 0.43 eV, or 139% of their measured size. The median of three of our higher-energy boundaries stood for a polycrystal. Ours is the lowest site's energy at 0 K, while a measurement is made hot, and averages over many sites.", "clean_boundary": {"method": "r²SCAN", "crystal": "bcc", "sigma": 3, "disorientation_deg": 60.0, "energy_J_m2": 0.673, "excess_volume_A": 0.07, "work_of_separation_J_m2": 5.39, "roomiest_hole_radius_A": 1.93, "roomiest_hole_radius_in_the_bulk_A": 1.76, "repeat_in_coincidence_cells": 1, "found_by": "A search of 2,604 trials on interatomic potentials, ranked by the learned PET-MAD, varied the grains' slide, the boundary's number of atoms and its repeat, at the crystal's composition. r²SCAN relaxed the lowest candidates, and this is the lowest of those that ended soundly, or the simplest that ties with it."}, "in_the_perfect_crystal": [{"form": "in place of Mo", "r²SCAN": {"site_without_the_guest": {"neighbours": "14 Mo at a mean 2.91 Å", "Voronoi_volume_A3": 15.6}, "guest_to_neighbours_A": {"Mo": [2.76, 2.76, 2.76, 2.76, 2.76, 2.76, 2.76, 2.76, 3.11, 3.11, 3.11, 3.11, 3.11, 3.11]}, "guest_Voronoi_volume_A3": 15.9, "largest_move_of_the_host_A": 0.04, "guest_Bader_charge_e": -0.21}}], "at_the_boundary": [{"form": "in place of Mo, 1.2 Å from the plane", "r²SCAN": {"site_without_the_guest": {"neighbours": "13 Mo at a mean 2.89 Å", "Voronoi_volume_A3": 15.8}, "guest_to_neighbours_A": {"Mo": [2.7, 2.7, 2.72, 2.72, 2.74, 2.74, 2.81, 2.83, 3.02, 3.11, 3.11, 3.12, 3.14]}, "guest_Voronoi_volume_A3": 15.9, "largest_move_of_the_host_A": 0.06, "guest_Bader_charge_e": -0.26, "segregation_energy_eV": -0.12}}, {"form": "in place of Mo, 1.2 Å from the plane", "r²SCAN": {"site_without_the_guest": {"neighbours": "13 Mo at a mean 2.89 Å", "Voronoi_volume_A3": 15.8}, "guest_to_neighbours_A": {"Mo": [2.7, 2.7, 2.71, 2.71, 2.74, 2.74, 2.8, 2.81, 3.02, 3.09, 3.09, 3.17, 3.2]}, "guest_Voronoi_volume_A3": 15.9, "largest_move_of_the_host_A": 0.07, "guest_Bader_charge_e": -0.27, "segregation_energy_eV": -0.09}}, {"form": "in place of Mo, 1.1 Å from the plane (the roomiest site)", "r²SCAN": {"site_without_the_guest": {"neighbours": "14 Mo at a mean 2.93 Å", "Voronoi_volume_A3": 16.1}, "guest_to_neighbours_A": {"Mo": [2.73, 2.74, 2.75, 2.75, 2.77, 2.78, 2.79, 2.82, 3.07, 3.09, 3.11, 3.16, 3.17, 3.29]}, "guest_Voronoi_volume_A3": 16.2, "largest_move_of_the_host_A": 0.1, "guest_Bader_charge_e": -0.23, "segregation_energy_eV": 0.07}}, {"form": "in place of Mo, 3.4 Å from the plane (the tightest site)", "r²SCAN": {"site_without_the_guest": {"neighbours": "14 Mo at a mean 2.90 Å", "Voronoi_volume_A3": 15.5}, "guest_to_neighbours_A": {"Mo": [2.74, 2.74, 2.75, 2.75, 2.76, 2.76, 2.76, 2.76, 3.05, 3.06, 3.1, 3.11, 3.13, 3.13]}, "guest_Voronoi_volume_A3": 15.7, "largest_move_of_the_host_A": 0.06, "guest_Bader_charge_e": -0.2, "segregation_energy_eV": 0.11}}], "lowest_form": {"segregation_energy_eV": {"r²SCAN": -0.12, "PBEsol": -0.09, "RPBE": -0.1}, "agreement": "The methods agree on the sign. In r²SCAN, PBEsol and RPBE the boundary binds the guest. They span 0.03 eV, or 25% of the largest."}, "cohesion": {"method": "The cell is parted at the weakest cut that was found for the clean boundary (others may be as weak) by 13 Å of vacuum, with a dipole correction, and relaxed. The change in the work of separation is the guest's energy on the faces less that in its lowest form at the boundary (Rice and Wang's measure), so a positive one strengthens it and a negative one embrittles it. This is ideal brittle parting, with no plasticity, and it matters only as far as the guest gathers there. r²SCAN relaxed 1 of the potential's forms on the faces.", "lab_check": "This sort passed its lab check, of the sign of a guest's effect on cohesion in metals. Most of those measurements are loose, and the size of the change is unchecked.", "with_the_guest_in_its_lowest_form_on_or_just_under_either_face": {"form": "in place of Mo, 0.2 Å beyond the outermost plane of a face", "r²SCAN": {"site_without_the_guest": {"neighbours": "10 Mo at a mean 2.86 Å"}, "guest_to_neighbours_A": {"Mo": [2.77, 2.77, 2.78, 2.78, 2.85, 2.85, 3.13, 3.14, 3.18, 3.18]}, "largest_move_of_the_host_A": 0.06, "guest_Bader_charge_e": -0.29, "change_in_work_function_eV": -0.03, "segregation_energy_eV": -1.22}, "change_in_work_of_separation_eV_per_guest": {"r²SCAN": -1.1, "PBEsol": -1.11, "RPBE": -1.1}, "at_this_coverage": {"r²SCAN": {"J_m2": -0.21, "percent_of_the_clean_work": -3.9}}, "agreement": "The methods agree on the sign. In r²SCAN, PBEsol and RPBE it lowers the work of separation of the boundary. They span 0.01 eV, or 1% of the largest."}, "with_the_guest_left_where_that_cut_finds_it": "the same form"}, "structure": {"about": "The lowest form at the boundary, relaxed in r²SCAN, in Å, from the guest outwards. The boundary is normal to z.", "cell": [[7.718, 5.457, 0.0], [-7.718, 5.457, 0.0], [-1.294, -1.03, 29.101]], "atoms": "Ga 0.00 0.00 0.00; Mo -1.32 -0.13 2.35; Mo 2.55 0.88 0.03; Mo -1.35 0.88 -2.19; Mo 1.27 -0.96 -2.21; Mo -0.04 2.74 0.03; Mo -0.03 -2.74 0.02; Mo -2.63 -0.97 0.11; Mo 1.25 -1.03 2.32; Mo 1.22 1.76 -2.14; Mo 2.50 -1.84 0.03; Mo -1.32 -1.84 -2.13; Mo 1.24 1.70 2.30; Mo -2.60 1.76 0.09; Mo -1.34 2.62 2.40; Mo -1.34 -2.87 2.39; Mo 2.52 3.60 0.03; Mo 3.83 -0.03 -2.16; Mo -0.04 -0.04 -4.40; Mo -1.33 3.61 -2.16; Mo 1.24 -3.68 -2.17; Mo -3.91 -0.03 -2.17; Mo 3.83 0.75 2.40; Mo 1.25 -3.75 2.33; Mo -3.89 0.76 2.41; Mo -0.05 0.78 4.58; Mo 3.82 -1.98 2.40; Mo -3.89 -1.97 2.38; Mo -0.04 -1.95 4.58; Mo -0.04 2.69 -4.39; Mo 2.54 0.87 -4.40; Mo 3.82 2.70 -2.17; Mo 1.25 4.52 -2.17; Mo -0.04 -2.77 -4.40; Mo 5.10 -0.97 0.10; Mo -2.62 -0.95 -4.39; Mo -3.90 2.70 -2.16; Mo 2.52 -0.13 4.58; Mo -5.19 0.87 0.04; Mo -2.61 -1.05 4.58; Mo 2.54 -1.86 -4.39; Mo 5.11 1.76 0.09; Mo -2.61 1.79 -4.39; Mo -2.61 1.68 4.59; Mo -0.04 3.51 4.59; Mo 2.53 2.60 4.58; Mo 2.53 -2.85 4.59; Mo 2.53 3.58 -4.38; Mo -2.62 -3.78 4.60; Mo -0.04 -4.68 4.59; Mo 5.10 -0.95 -4.39; Mo 6.39 0.87 -2.16; Mo 1.25 -0.95 -6.62; Mo -1.32 0.87 -6.62; Mo 6.38 -0.13 2.39; Mo -5.18 0.87 -4.39; Mo -5.19 -0.13 4.59; Mo -1.33 -0.13 6.81; Mo 5.10 -1.05 4.60; Mo -6.47 -1.02 2.33; Mo 5.11 1.79 -4.37; Mo 1.25 1.78 -6.62; Mo -0.04 5.42 -4.39; Mo 1.24 -1.04 6.80; Mo -1.33 -1.86 -6.62; Mo 1.24 1.69 6.80; Mo -1.33 2.60 6.81; Mo -1.33 -2.85 6.81; Mo 3.82 -0.04 -6.61; Mo -1.33 3.59 -6.62; Mo 1.25 -3.68 -6.62; Mo -3.89 -0.04 -6.61; Mo 7.69 0.00 0.03; Mo 3.81 0.78 6.81; Mo 1.24 -3.77 6.80; Mo -3.90 0.78 6.81; Mo 3.82 -1.95 6.81; Mo -3.90 -1.95 6.81; Mo 1.25 4.51 -6.62; Mo 3.82 2.69 -6.62; Mo -3.89 2.68 -6.63; Mo -0.04 -0.04 -8.85; Mo -0.04 0.78 9.04; Mo 6.39 0.87 -6.62; Mo 2.54 0.86 -8.85; Mo -0.04 2.69 -8.85; Mo -0.04 -1.94 9.04; Mo -0.04 -2.77 -8.85; Mo -2.61 -0.96 -8.86; Mo 6.39 -0.12 6.81; Mo 2.53 -0.13 9.04; Mo 2.54 -1.87 -8.85; Mo -2.61 1.77 -8.85; Mo -6.47 -1.04 6.80; Mo -2.61 -1.03 9.04; Mo -2.61 1.70 9.04; Mo -0.04 3.51 9.04; Mo 2.53 2.60 9.04; Mo 2.53 -2.86 9.04; Mo 2.54 3.59 -8.85; Mo -2.61 -3.76 9.04; Mo -0.04 -4.67 9.04; Mo 5.11 -0.95 -8.86; Mo -5.18 0.86 -8.86; Mo -0.04 5.41 -8.85; Mo 5.11 1.77 -8.85; Mo -5.19 -0.13 9.04; Mo 5.10 -1.03 9.04; Mo 1.25 -0.96 -11.07; Mo -1.32 0.86 -11.08; Mo 1.25 1.77 -11.07; Mo -1.32 -1.87 -11.08; Mo -1.33 -0.12 11.26; Mo 1.24 -1.03 11.26; Mo 1.24 1.70 11.26; Mo -1.33 2.60 11.26; Mo -1.33 -2.85 11.26; Mo -1.32 3.59 -11.08; Mo 3.83 -0.05 -11.08; Mo 1.25 -3.69 -11.06; Mo -3.89 -0.05 -11.08; Mo 3.82 0.79 11.25; Mo -3.90 0.79 11.25; Mo 1.24 -3.76 11.26; Mo 1.25 4.49 -11.07; Mo 3.83 2.68 -11.08; Mo 3.82 -1.94 11.25; Mo -3.89 2.68 -11.08; Mo -3.90 -1.94 11.25; Mo 6.40 0.86 -11.08; Mo 6.39 -0.12 11.26; Mo -6.48 -1.03 11.26; Mo -0.03 -0.04 -13.28; Mo 2.53 0.84 -13.27; Mo -0.03 2.69 -13.28; Mo -0.04 0.78 13.53; Mo -0.03 -2.77 -13.28; Mo -2.61 -0.95 -13.35; Mo 2.53 -1.89 -13.27; Mo -0.04 -1.95 13.53; Mo 2.54 -0.12 13.46; Mo -2.61 1.78 -13.35; Mo -2.62 -1.01 13.46; Mo -2.62 1.72 13.46; Mo 2.54 2.61 13.46; Mo -0.04 3.51 13.53; Mo 2.53 3.57 -13.27; Mo 2.54 -2.85 13.46; Mo -2.62 -3.74 13.46; Mo -5.19 0.84 -13.27; Mo -0.04 -4.68 13.53; Mo 5.11 -0.95 -13.35; Mo -0.03 5.42 -13.28; Mo 5.11 1.78 -13.35; Mo -5.18 -0.12 13.46; Mo 5.10 -1.01 13.46"}, "run_times": ["relaxations with the learned potential PET-MAD, which propose the guest's sites, 3 runs (128 to 156 atoms): 95 to 129 s each on 16 vCPUs (AMD EPYC, Intel Xeon).", "r²SCAN relaxation, 13 runs (128 to 156 atoms): 177 to 1,785 s each on 8 vCPUs (AMD EPYC, AMD EPYC 9755, Intel Xeon).", "r²SCAN single point, with a search for lower electronic states, in the DFT code, 10 runs (128 to 156 atoms): 340 to 2,735 s each on 16 vCPUs (AMD EPYC, Intel Xeon).", "PBEsol stresses of the perfect crystal, for its lattice, in the DFT code (1 atoms): 5 s on 16 vCPUs (AMD EPYC).", "PBEsol single point, with a search for lower electronic states, in the DFT code, 3 runs (128 to 156 atoms): 144 to 467 s each on 16 vCPUs (AMD EPYC, Intel Xeon).", "RPBE stresses of the perfect crystal, for its lattice, in the DFT code (1 atoms): 4 s on 16 vCPUs (AMD EPYC).", "RPBE single point, with a search for lower electronic states, in the DFT code, 3 runs (128 to 156 atoms): 100 to 753 s each on 16 vCPUs (AMD EPYC, Intel Xeon).", "PBEsol single point, with a search for lower electronic states, in the DFT code, 2 runs (156 atoms): 25 to 29 s each on one H200.", "RPBE single point, with a search for lower electronic states, in the DFT code, 2 runs (156 atoms): 22 to 30 s each on one H200.", "r²SCAN relaxation (156 atoms): 14 s on one H200.", "r²SCAN relaxation, 2 runs (156 atoms): 400 to 468 s each on 16 vCPUs (Intel Xeon).", "r²SCAN single point, with a search for lower electronic states, in the DFT code (156 atoms): 82 s on one H200.", "r²SCAN single point, with a search for lower electronic states, in the DFT code, in which at least one calculation stopped for want of memory: 162 s on 16 vCPUs (Intel Xeon).", "r²SCAN single point, with a search for lower electronic states, in the DFT code (156 atoms): 99 s on one H100.", "PBEsol single point, with a search for lower electronic states, in the DFT code (156 atoms): 37 s on one H100.", "RPBE single point, with a search for lower electronic states, in the DFT code (156 atoms): 36 s on one H100."]}